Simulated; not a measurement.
{"material": "Fm-3m NdTe(100) on F-43m BP(100)", "family": "metals on semiconductors and insulators", "design": {"substrate": "BP", "film": "NdTe", "fit": 1}, "method": "One abrupt interface between two stoichiometric slabs in vacuum, at 0 K, with the film strained to the substrate. Indices are on the axes of each space group's standard setting. Each crystal was relaxed beforehand in r²SCAN+rVV10 in VASP. The learned potential PET-MAD ranked its faces and endings, and with D3 chose the arrangement, and but for magnetic metals and some other magnets set the film's thinning and inner displacements and each slab's far face, which DFT holds as they are. r²SCAN+rVV10 in our DFT code (PAW, 480 eV, dipole correction) relaxed up to 6 Å on each side of the interface, and the same atoms of each slab alone, for up to three pairs of endings. The values are those of the pair whose joined cell has the lowest energy in that DFT, once their unlike far faces are allowed for. The joined cells have the same atoms, and what one far face costs more than another is taken from single points of the same method, on slabs as wide as one repeat of the ending, which have those far faces, as the potential relaxed them, under the same top. Band edges are those of the unstrained bulk crystals in HSE06, plus any spin–orbit shift, lined up by the atoms' potentials in each slab's middle, and followed to the interface along any field there.", "check_against_measurements": {"summary": "The barriers were compared with published measurements on 249 pairs, whatever face was measured and with a pair's two barriers related by its measured gap, and were 0.45 eV off for electrons and 0.53 for holes (root mean square), with the largest misses on wide gaps. Their differences between two substrates under one metal beat predicting none, though for electrons only narrowly without the gaps of over 5 eV, but those between two metals on one substrate didn't: they were 0.44 eV off against 0.38, though 70% of those measured at 0.2 eV or more had the right sign. The works were compared with those of 62 pairs, mostly from liquid drops on ceramics or glass and then raised by 28% (the median by which the solid metals' calculated surface energies exceed their liquids' measured surface tensions), and were 0.76 J/m² too high on average, most of all on nitrides, SiC and diamond, and their differences were worse than predicting none (1.04 against 0.54 J/m²). The dipole is unchecked. Where two metals' barriers were calculated to differ by 0.65 eV or more, the measured difference was typically a third of that, so a ranking of metals is the calculation's, and may not hold in real contacts. The 25 electron barriers that were calculated at 0.6 eV or less, with 1.5 eV or more for holes, were 0.5 eV too low on average. About a fifth of the library was added after this comparison: most of its magnets, ordered alloys and semimetals, every crystal of over 24 atoms, and those with Pr, Nd or a noble gas. Eleven electron barriers with those metals, seven of them Cr's, were then 0.77 eV off, or 0.43 without Cr on BN, which was 2.2 eV too low. Three more were stopped unfinished.", "properties": {"electron barrier": {"bar": "missed, with an error in a change of substrate of 0.63 eV, against a bar of 0.40 and 1.31 for predicting no change", "least_change_taken_as_resolved": "0.65 eV"}, "hole barrier": {"bar": "missed, with an error in a change of substrate of 0.80 eV, against a bar of 0.40 and 1.71 for predicting no change", "least_change_taken_as_resolved": "0.8 eV"}}, "failed": {"a barrier's change between two metals on one substrate": "an error of 0.44 eV, against a bar of 0.40 and 0.38 for predicting no change", "work of separation": "an error in a change of 1.04 J/m², against a bar of 0.45 and 0.54 for predicting no change"}}, "known_limit": "Against measurements of liquid metals on crystals with a gap, this method's works of separation did worse than predicting no change. They are those of ideal, clean faces, and can be many times the measured ones, above all on diamond, SiC and nitrides. Our DFT code often warns that a k-mesh, which is shifted off Γ, lacks the crystal's symmetry. For 107 bulk crystals with that warning, the HSE06 gaps were within 0.1 eV of VASP's. Its effect on the slabs is untested.", "warnings": ["The 4f electrons of Nd are held in the core, as for a trivalent atom, by pslibrary's PAW files with an added f projector that was set by agreement with VASP.", "Nothing tests how far the two crystals would react in time, or whether this interface could be grown. Other faces, endings or oxygen contents can give very different values."], "caution": "Some of these results are doubtful; see the notes after them.", "substrate": {"formula": "BP", "space_group": "F-43m", "lattice_lengths_A": [4.527, 4.527, 4.527], "face": "(100)", "cells_in_the_ending": 2, "outer_planes_before_relaxing": "B, P₂ at 1.1 Å, B₂ at 2.3 Å", "on_the_relaxed_bare_face": "each element's outermost atom lies at a depth of 0.0 Å for B and 0.2 Å for P", "hse06_gap_eV": 1.95, "r2scan_rvv10_gap_without_spin_orbit_coupling_eV": 1.38, "spin_orbit_coupling_included": false, "bare_ionisation_energy_eV": null, "bare_electron_affinity_eV": null}, "film": {"formula": "NdTe", "space_group": "Fm-3m", "lattice_lengths_A": [6.339, 6.339, 6.339], "face": "(100)", "cells_in_the_ending": 1, "outer_planes_before_relaxing": "NdTe, NdTe at 3.2 Å", "on_the_relaxed_bare_face": "each element's outermost atom lies at a depth of 0.0 Å for Te and 0.5 Å for Nd", "note": "The lattice lengths are the unstrained crystal's, and the bare levels the strained film's.", "bare_work_function_eV": 3.03}, "fit": "1 cell of NdTe(100) on 2 of BP(100), with [01-1] along [001], in 20.5 Å² and 48 atoms; the film is strained by +1.0% and +1.0% in the plane and +0.0% along its normal", "values": {"electron_barrier_eV": 1.48, "hole_barrier_eV": 0.46, "work_of_separation_J_per_m2": null, "shortest_distance_across_A": 2.41, "interface_dipole_eV": null}, "standard_errors": {}, "definitions": {"electron_barrier_eV": "The substrate's conduction edge less the Fermi level.", "hole_barrier_eV": "The Fermi level less the substrate's valence edge.", "work_of_separation_J_per_m2": "The energy to part the interface into two relaxed slabs, with the film still strained.", "shortest_distance_across_A": "The shortest distance between an atom of the substrate and one of the film.", "interface_dipole_eV": "How far joining raises the film's levels against the substrate's, from where a common vacuum level puts them."}, "search": ["BP(100) is made neutral by a partly filled outer plane, and ends, before relaxing and in 2 cells of its face, in B, P₂ at 1.1 Å, B₂ at 2.3 Å", "NdTe ends, before relaxing and in one cell of its face, in NdTe, NdTe at 3.2 Å", "the potential has no spin, and was given La in place of Nd"], "other_endings": null, "bonding": "shortest distance across 2.41 Å (Te–B, the film's atom first); contacts within 1.17 times their covalent radii and 0.7 Å of both atoms' shortest: Te–B 4.9 per nm² at 2.41 Å, Nd–B 4.9 per nm² at 2.64 Å, Nd–P 9.8 per nm² at 2.94–2.95 Å", "structure": {"cell_A": [[3.201, 3.201, 0.0], [-3.201, 3.201, 0.0], [0.0, 0.0, 48.0]], "symbols": "B P P B B P P B B P P B B P P B B P P B B P P B B P P B B P P B B P P B B P P B Nd Te Nd Te Nd Te Nd Te", "substrate_atoms": 40, "positions_from_the_learned_potential_A": [[3.19, 3.2, 7.18], [0.0, 4.65, 7.45], [-0.0, 1.74, 7.45], [-1.6, 4.8, 8.65], [-1.6, 1.6, 8.65], [-1.6, 3.2, 9.79], [1.6, 3.2, 9.79], [-3.2, 3.2, 10.92], [0.0, 3.2, 10.92], [0.0, 4.8, 12.05], [0.0, 1.6, 12.05], [-1.6, 4.8, 13.18], [-1.6, 1.6, 13.18], [-1.6, 3.2, 14.31], [1.6, 3.2, 14.31], [-3.2, 3.2, 15.44], [0.0, 3.2, 15.44], [-0.0, 4.8, 16.58], [0.0, 1.6, 16.58], [1.6, 1.6, 17.71], [-1.6, 1.6, 17.71], [-1.6, 3.2, 18.84], [1.6, 3.2, 18.84], [-3.2, 3.2, 19.97], [0.0, 3.2, 19.97], [0.0, 4.8, 21.1], [0.0, 1.6, 21.1], [-1.6, 4.8, 22.23], [-1.6, 1.6, 22.23], [-1.6, 3.2, 23.36], [1.6, 3.2, 23.36], [0.0, 6.4, 24.49], [-0.0, 3.2, 24.49], [-0.0, 4.81, 25.63], [-0.0, 1.6, 25.62], [1.58, 1.6, 26.76], [-1.58, 1.59, 26.75], [-1.62, 3.19, 27.89], [1.61, 3.2, 27.91], [-0.01, 3.48, 28.86], [0.03, 2.71, 40.39], [0.03, 5.91, 40.82], [0.03, 5.91, 37.47], [0.03, 2.71, 37.3], [0.03, 2.72, 34.22], [0.03, 5.92, 34.04], [0.06, 5.76, 30.32], [0.05, 2.55, 31.04]], "relaxed_positions_A": [[3.19, 3.2, 7.18], [0.0, 4.65, 7.45], [-0.0, 1.74, 7.45], [-1.6, 4.8, 8.65], [-1.6, 1.6, 8.65], [-1.6, 3.2, 9.79], [1.6, 3.2, 9.79], [-3.2, 3.2, 10.92], [0.0, 3.2, 10.92], [0.0, 4.8, 12.05], [0.0, 1.6, 12.05], [-1.6, 4.8, 13.18], [-1.6, 1.6, 13.18], [-1.6, 3.2, 14.31], [1.6, 3.2, 14.31], [-3.2, 3.2, 15.44], [0.0, 3.2, 15.44], [0.0, 4.8, 16.58], [0.0, 1.6, 16.58], [1.6, 1.6, 17.71], [-1.6, 1.6, 17.71], [-1.6, 3.2, 18.84], [1.6, 3.2, 18.84], [-3.2, 3.2, 19.97], [0.0, 3.2, 19.97], [0.0, 4.8, 21.1], [0.0, 1.6, 21.1], [-1.6, 4.8, 22.23], [-1.6, 1.6, 22.23], [-1.6, 3.2, 23.37], [1.6, 3.2, 23.37], [0.0, 6.4, 24.5], [0.0, 3.2, 24.5], [0.0, 4.8, 25.65], [0.0, 1.6, 25.62], [1.58, 1.6, 26.78], [-1.58, 1.6, 26.78], [-1.62, 3.2, 27.92], [1.63, 3.2, 27.93], [-0.0, 3.56, 28.89], [0.02, 2.71, 40.3], [0.02, 5.91, 40.73], [0.02, 5.9, 37.38], [0.02, 2.7, 37.21], [0.02, 2.76, 34.18], [0.02, 5.94, 34.02], [0.02, 5.77, 30.33], [0.02, 2.53, 31.06]], "largest_force_eV_per_A": 0.039}, "notes_on_the_results": {"warnings": ["The slab of BP carries a field, by which its levels are put 0.18 eV higher at the interface than in its middle. The values are less sure for that.", "Alone, the slab of BP has states deep in its gap, as a face that isn't fully reconstructed does. Its bare levels, the dipole and the work may therefore be far from a real surface's, and so may the line-up where the crystals hardly bond.", "The comparison with measurements ranked the pairs of endings by their works of separation less the learned potential's costs of cutting their faces, and wasn't repeated with this ranking."], "why_null": "Values of other_endings, bare_ionisation_energy_eV, bare_electron_affinity_eV, work_of_separation_J_per_m2 and interface_dipole_eV that aren't known to be sound are left out."}, "run_times": ["structure search with the learned potential PET-MAD and D3 (48 atoms): 166 s on 16 vCPUs (AMD EPYC).", "r²SCAN+rVV10 potentials and edges of a bulk crystal in our DFT code (2 atoms): 6 s on 16 vCPUs (Intel Xeon).", "HSE06 band edges of a bulk crystal in our DFT code (2 atoms): 7 s on 16 vCPUs (Intel Xeon).", "r²SCAN+rVV10 relaxation of a slab in our DFT code, 5 runs (8 to 48 atoms): 30 to 83 s each on 16 vCPUs (AMD EPYC).", "r²SCAN+rVV10 single point of a slab in our DFT code, 5 runs (8 to 48 atoms): 8 to 77 s each on 16 vCPUs (AMD EPYC, Intel Xeon).", "r²SCAN+rVV10 single points of two or three slabs that differ in their far faces, for the ranking, in our DFT code (40 to 44 atoms): 105 s on 16 vCPUs (Intel Xeon).", "HSE06 band edges of BP, at listed points and over the zone, in our DFT code (2 atoms): 7 s on 16 vCPUs (AMD EPYC)."]}